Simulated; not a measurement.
{"formula": "FrCu3TiS4", "space_group": "P2_1/m", "property": "orbital make-up of the electronic states", "method": {"name": "r²SCAN, with Löwdin's projections of the states", "program": "our DFT code", "known_error": "In our tests on 61 crystals, our DFT code and VASP agreed within 0.05 eV on a centre and 1 point on a share nine times in ten, but another choice of orbitals often changes a share by 10 to 60% of itself, and typically moves a centre by 0.1 eV, or by 0.3 for an early metal's d and 0.7 for a metal's p."}, "notes": ["Our DFT code projects the states on free atoms' orbitals, made orthogonal by Löwdin's method, and our own script averages over energy, so counts and shares are approximate.", "A shell's centre is the mean energy of the middle 80% of its filled states, over all its element's atoms, and its marks are the means around their 10% and 90% points. Its count includes its share of the bonds, so a formally empty shell has one too.", "Energies are from the valence-band top, and states are counted down to −12 eV, or −17 for Ti 3d and S 3p. A shell may have gaps between its marks, so its centre is a mean and needn't be a level. Weight in a distant band can pull a mark far out, and the centre too.", "The shares of the highest filled and the lowest empty state are means over any states that are degenerate with them. Those within 0.3 eV can differ, since a flatter band nearby can outweigh that state.", "The rest of the states lies in shells that aren't named, such as most elements' outer s, or in no orbital, as between the atoms. Most metals' empty p shells aren't projected on, so their neighbours' counts and shares take in part of that weight.", "The values leave out spin–orbit coupling.", "The remaining notes are on the crystal's structure and ground state.", "Nearly all the compounds of Fr from which the hull is built are copies of like elements' compounds, so a missing competing phase is likelier than usual.", "r²SCAN puts Cu's and Ag's filled d levels too high, so such a compound's gap is typically 0.6 to 1.1 eV too narrow, and can close."], "values": {"filled_shells": {"Cu 3d": {"electrons_per_atom": 9.7, "centre_eV": -2.18, "lower_mark_eV": -4.0, "upper_mark_eV": -0.9}, "Ti 3d": {"electrons_per_atom": 2.8, "centre_eV": -2.77, "lower_mark_eV": null, "upper_mark_eV": -0.9}, "S 3p": {"electrons_per_atom": 4.9, "centre_eV": -3.44, "lower_mark_eV": -5.5, "upper_mark_eV": -0.8}}, "shares_within_0.3_eV_of_the_valence_band_top_percent": {"Cu 3d": 52, "S 3p": 42, "Ti 3d": 2, "the rest": 3}, "shares_within_0.3_eV_of_the_conduction_band_bottom_percent": {"Ti 3d": 65, "S 3p": 16, "Cu 3d": 6, "the rest": 13}, "shares_of_the_highest_filled_state_percent": {"Cu 3d": 51, "S 3p": 45, "Ti 3d": 1, "the rest": 2}, "shares_of_the_lowest_empty_state_percent": {"Ti 3d": 49, "S 3p": 15, "Cu 3d": 4, "the rest": 31}}, "structure": {"cell": {"a": 5.565, "b": 7.568, "c": 10.211, "beta": 105.4}, "sites": [["Fr", "2e", 0.2012, 0.25, 0.3758], ["Cu", "2e", 0.6493, 0.25, 0.8014], ["Cu", "4f", 0.2684, 0.5053, 0.004], ["Ti", "2e", 0.1481, 0.25, 0.7987], ["S", "2e", 0.0162, 0.25, 0.997], ["S", "2e", 0.8161, 0.25, 0.6203], ["S", "4f", 0.3921, 0.0042, 0.8033]], "relaxed_in": "r²SCAN", "starting_structure": "a guess, made by putting other elements into another crystal's structure, with its cell estimated from like compounds, by learned potentials and a fit to DFT's volumes"}, "ground_state": {"method": "r²SCAN", "program": "our DFT code", "energy_above_hull_meV_per_atom": 0, "magnetic_order": "none"}, "notes_on_the_results": {"notes": ["Part of Ti 3d lies far down, among the s bands, which pull its lower mark down to −7.5 eV, so that isn't given as a value."]}, "run_times": {"this_property": ["Our DFT code, r²SCAN single point with density of states (18 atoms, 60 k-points, 528-point k-mesh for the density of states): 75 s on 16 vCPUs (Intel Xeon)."]}}